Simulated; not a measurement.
{"material": "P6₃/mmc WSe₂(0001) on P-3m1 CaMg₂Sb₂(10-11)", "family": "junctions of semiconductors and insulators", "design": {"substrate": "CaMg2Sb2", "film": "WSe2", "fit": 1}, "method": "One abrupt interface between two stoichiometric slabs in vacuum, at 0 K, with the film strained to the substrate. Indices are on the axes of each space group's standard setting. Each crystal was relaxed beforehand in r²SCAN+rVV10 in VASP. The learned potential PET-MAD ranked its faces and endings, and with D3 chose the arrangement, and but for magnetic metals and some other magnets set the film's thinning and inner displacements and each slab's far face, which DFT holds as they are. r²SCAN+rVV10 in our DFT code (PAW, 480 eV, dipole correction) relaxed up to 6 Å on each side of the interface, and the same atoms of each slab alone, for up to three pairs of endings. The values are those of the pair with the highest work of separation less the cost of its two cuts, which is the potential's less what the bare slabs gain in DFT. Band edges are those of the unstrained bulk crystals in HSE06, plus any spin–orbit shift from r²SCAN in VASP, lined up by the atoms' potentials in each slab's middle, and followed to the interface along any field there.", "check_against_measurements": {"summary": "The valence offsets were compared with published measurements on 103 pairs, whatever face was measured, and the conduction offsets on 40, many of them derived from measured gaps. They were 0.91 and 0.93 eV off (root mean square). Half of the valence offsets were within 0.38 eV, but 19 missed by over 1 eV, and the worst by 3.9 eV. Sorted afterwards, those with a face that is said to be made neutral by a partly filled plane, or with a warning of a field, did no better than predicting no change, and those with a gap of over 6 eV were about 1.2 eV off. The work and the dipole are unchecked. About a fifth of the library was added after this comparison: most of its magnets, ordered alloys and semimetals, every crystal of over 24 atoms, and those with Pr, Nd or a noble gas.", "properties": {"valence offset": {"bar": "missed, with a mean error in a change of 0.92 eV, against a bar of 0.35 and 1.76 for predicting no change", "least_change_taken_as_resolved": "0.95 eV"}, "conduction offset": {"bar": "missed, with a mean error in a change of 0.70 eV, against a bar of 0.35 and 1.42 for predicting no change", "least_change_taken_as_resolved": "0.95 eV"}}}, "warnings": ["Nothing tests how far the two crystals would react in time, or whether this interface could be grown. Other faces, endings or oxygen contents can give very different values."], "substrate": {"formula": "CaMg2Sb2", "space_group": "P-3m1", "lattice_lengths_A": [4.652, 4.652, 7.538], "face": "(10-11)", "cells_in_the_ending": 1, "outer_planes_before_relaxing": "Mg, Sb at 0.7 Å, Ca at 1.1 Å, Sb at 1.4 Å", "on_the_relaxed_bare_face": "each element's outermost atom lies at a depth of 0.0 Å for Mg, 0.3 Å for Sb and 0.8 Å for Ca", "hse06_gap_eV": 1.17, "r2scan_rvv10_gap_without_spin_orbit_coupling_eV": 1.15, "spin_orbit_coupling_included": true, "bare_ionisation_energy_eV": 3.86, "bare_electron_affinity_eV": 2.68}, "film": {"formula": "WSe2", "space_group": "P6_3/mmc", "lattice_lengths_A": [3.299, 3.299, 13.083], "face": "(0001)", "cells_in_the_ending": 1, "outer_planes_before_relaxing": "Se, W at 1.7 Å", "on_the_relaxed_bare_face": "each element's outermost atom lies at a depth of 0.0 Å for Se and 1.7 Å for W", "note": "The lattice lengths are the unstrained crystal's, and the bare levels the strained film's.", "hse06_gap_eV": 1.42, "r2scan_rvv10_gap_without_spin_orbit_coupling_eV": 1.12, "spin_orbit_coupling_included": true, "bare_ionisation_energy_eV": 5.04, "bare_electron_affinity_eV": 3.62}, "fit": "13 cells of WSe₂(0001) on 3 of CaMg₂Sb₂(10-11), with [4-510] along [2-1-1-3], in 119.3 Å² and 261 atoms; the film is strained by +2.0% and −4.6% in the plane and +1.1% along its normal", "values": {"valence_offset_eV": -1.15, "conduction_offset_eV": -0.91, "work_of_separation_J_per_m2": 0.33, "shortest_distance_across_A": 2.84, "interface_dipole_eV": 0.03, "alignment": "staggered (type II), with the lower conduction edge in WSe₂ and the higher valence edge in CaMg₂Sb₂"}, "standard_errors": {}, "definitions": {"valence_offset_eV": "The film's valence edge less the substrate's.", "conduction_offset_eV": "The film's conduction edge less the substrate's.", "work_of_separation_J_per_m2": "The energy to part the interface into two relaxed slabs, with the film still strained.", "shortest_distance_across_A": "The shortest distance between an atom of the substrate and one of the film.", "interface_dipole_eV": "How far joining raises the film's levels against the substrate's, from where a common vacuum level puts them."}, "search": ["the learned potential PET-MAD, with D3's dispersion, relaxed 32 placings, and has a work of separation of 0.48 J/m² for this one", "CaMg₂Sb₂ ends, before relaxing and in one cell of its face, in Mg, Sb at 0.7 Å, Ca at 1.1 Å, Sb at 1.4 Å", "WSe₂ ends, before relaxing and in one cell of its face, in Se, W at 1.7 Å"], "other_endings": [], "bonding": "shortest distance across 2.84 Å (Se–Mg, the film's atom first); contacts within 1.17 times their covalent radii and 0.7 Å of both atoms' shortest: Se–Mg 1.7 per nm² at 2.84–2.94 Å", "structure": {"cell_A": [[2.326, 8.547, 0.0], [-13.955, 0.0, 0.0], [0.0, 0.0, 64.0]], "symbols": "Mg Sb Ca Sb Mg Mg Sb Ca Sb Mg Mg Sb Ca Sb Mg Mg Sb Ca Sb Mg Mg Sb Ca Sb Mg Mg Sb Ca Sb Mg Mg Sb Ca Sb Mg Mg Sb Ca Sb Mg Mg Sb Ca Sb Mg Mg Sb Ca Sb Mg Mg Sb Ca Sb Mg Mg Sb Ca Sb Mg Mg Sb Ca Sb Mg Mg Sb Ca Sb Mg Mg Sb Ca Sb Mg Mg Sb Ca Sb Mg Mg Sb Ca Sb Mg Mg Sb Ca Sb Mg Mg Sb Ca Sb Mg Mg Sb Ca Sb Mg Mg Sb Ca Sb Mg Se W Se Se W Se Se W Se Se W Se Se W Se Se W Se Se W Se Se W Se Se W Se Se W Se Se W Se Se W Se Se W Se Se W Se Se W Se Se W Se Se W Se Se W Se Se W Se Se W Se Se W Se Se W Se Se W Se Se W Se Se W Se Se W Se Se W Se Se W Se Se W Se Se W Se Se W Se Se W Se Se W Se Se W Se Se W Se Se W Se Se W Se Se W Se Se W Se Se W Se Se W Se Se W Se Se W Se Se W Se Se W Se Se W Se Se W Se Se W Se Se W Se Se W Se Se W Se Se W Se", "substrate_atoms": 105, "positions_from_the_learned_potential_A": [[-9.3, 2.03, 7.49], [-6.98, 3.49, 7.85], [-9.3, 5.76, 8.33], [-6.98, 7.97, 8.42], [-6.98, 0.82, 9.29], [-6.98, 3.86, 10.69], [-9.3, 5.33, 11.47], [-6.98, 7.62, 11.73], [-6.98, 1.32, 12.08], [-9.3, 2.77, 12.83], [-9.3, 5.78, 14.26], [-6.98, 7.23, 15.01], [-6.98, 0.95, 15.32], [-9.3, 3.22, 15.63], [-6.98, 4.67, 16.38], [-6.98, 7.68, 17.82], [-6.98, 0.58, 18.56], [-9.3, 2.85, 18.87], [-6.98, 5.12, 19.19], [-9.3, 6.57, 19.93], [-6.98, 1.03, 21.37], [-9.3, 2.48, 22.12], [-6.98, 4.75, 22.43], [-9.3, 7.02, 22.74], [-6.98, 8.47, 23.49], [-9.3, 2.93, 24.92], [-6.98, 4.4, 25.6], [-9.3, 6.64, 26.02], [-9.3, 0.36, 26.27], [-6.98, 1.85, 26.99], [-6.98, 4.87, 28.43], [-9.31, 6.29, 29.27], [-6.98, 8.51, 29.49], [-6.99, 2.26, 29.75], [-9.29, 3.74, 30.46], [-4.65, 2.03, 7.49], [-2.33, 3.49, 7.85], [-4.65, 5.76, 8.33], [-2.33, 7.97, 8.42], [-2.33, 0.82, 9.29], [-2.32, 3.86, 10.69], [-4.65, 5.33, 11.47], [-2.33, 7.62, 11.73], [-2.33, 1.32, 12.08], [-4.65, 2.77, 12.83], [-4.65, 5.78, 14.26], [-2.33, 7.23, 15.01], [-2.33, 0.95, 15.32], [-4.65, 3.22, 15.63], [-2.33, 4.67, 16.38], [-2.33, 7.68, 17.82], [-2.33, 0.58, 18.56], [-4.65, 2.85, 18.87], [-2.33, 5.12, 19.19], [-4.65, 6.57, 19.93], [-2.33, 1.03, 21.37], [-4.65, 2.48, 22.12], [-2.33, 4.75, 22.43], [-4.65, 7.02, 22.74], [-2.33, 8.47, 23.49], [-4.65, 2.93, 24.92], [-2.33, 4.4, 25.59], [-4.65, 6.64, 26.03], [-4.66, 0.36, 26.28], [-2.33, 1.85, 26.98], [-2.32, 4.87, 28.42], [-4.65, 6.28, 29.28], [-2.33, 8.51, 29.51], [-2.32, 2.27, 29.74], [-4.67, 3.7, 30.42], [-0.0, 2.03, 7.49], [-11.63, 3.49, 7.85], [-0.0, 5.76, 8.33], [-11.63, 7.97, 8.42], [-11.63, 0.82, 9.29], [-11.63, 3.86, 10.69], [-0.0, 5.33, 11.47], [-11.63, 7.62, 11.73], [-11.63, 1.32, 12.08], [0.0, 2.77, 12.83], [-0.0, 5.78, 14.26], [-11.63, 7.23, 15.01], [-11.63, 0.95, 15.32], [-0.0, 3.22, 15.63], [-11.63, 4.67, 16.38], [-11.63, 7.68, 17.82], [-11.63, 0.58, 18.56], [-0.0, 2.85, 18.87], [-11.63, 5.12, 19.19], [0.0, 6.57, 19.93], [-11.63, 1.03, 21.37], [0.0, 2.48, 22.12], [-11.63, 4.75, 22.43], [-0.0, 7.02, 22.74], [-11.63, 8.47, 23.49], [-0.0, 2.93, 24.92], [-11.63, 4.4, 25.6], [0.0, 6.64, 26.02], [-0.0, 0.36, 26.27], [-11.63, 1.84, 26.99], [-11.62, 4.87, 28.43], [0.0, 6.29, 29.26], [-11.63, 8.52, 29.52], [-11.62, 2.25, 29.76], [0.01, 3.73, 30.41], [-2.04, 7.17, 56.51], [-0.18, 7.41, 54.83], [-2.04, 7.17, 53.15], [-0.16, 7.43, 49.82], [-2.01, 7.19, 48.14], [-0.16, 7.43, 46.45], [-2.01, 7.19, 43.21], [-0.16, 7.43, 41.52], [-2.01, 7.19, 39.84], [-0.12, 7.45, 36.5], [-1.97, 7.22, 34.81], [-0.11, 7.48, 33.14], [-1.68, 0.6, 56.51], [0.17, 0.84, 54.83], [-1.68, 0.6, 53.15], [0.2, 0.85, 49.82], [-1.65, 0.61, 48.14], [0.2, 0.85, 46.45], [-1.65, 0.61, 43.21], [0.2, 0.85, 41.52], [-1.65, 0.61, 39.84], [-13.7, 0.88, 36.5], [-1.61, 0.64, 34.84], [0.23, 0.88, 33.13], [-7.59, 6.51, 56.51], [-5.73, 6.75, 54.83], [-7.59, 6.51, 53.15], [-5.7, 6.77, 49.82], [-7.56, 6.53, 48.14], [-5.7, 6.77, 46.45], [-7.56, 6.53, 43.21], [-5.7, 6.77, 41.52], [-7.56, 6.53, 39.84], [-5.67, 6.81, 36.48], [-7.53, 6.56, 34.8], [-5.67, 6.81, 33.13], [-4.9, 8.49, 56.51], [-5.37, 0.18, 54.83], [-4.9, 8.48, 53.15], [-5.35, 0.2, 49.82], [-4.87, 8.5, 48.14], [-5.34, 0.2, 46.45], [-4.87, 8.5, 43.21], [-5.35, 0.2, 41.52], [-4.87, 8.5, 39.84], [-5.31, 0.22, 36.5], [-4.83, 8.53, 34.81], [-5.3, 0.23, 33.12], [-4.55, 1.91, 56.51], [-2.69, 2.15, 54.83], [-4.54, 1.91, 53.15], [-2.66, 2.17, 49.82], [-4.52, 1.93, 48.14], [-2.66, 2.17, 46.45], [-4.52, 1.93, 43.21], [-2.66, 2.17, 41.52], [-4.52, 1.93, 39.84], [-2.62, 2.2, 36.51], [-4.48, 1.95, 34.83], [-2.62, 2.19, 33.19], [-1.86, 3.88, 56.51], [-0.01, 4.12, 54.83], [-1.86, 3.88, 53.15], [0.02, 4.14, 49.82], [-1.83, 3.9, 48.14], [0.02, 4.14, 46.45], [-1.83, 3.9, 43.21], [0.02, 4.14, 41.52], [-1.83, 3.9, 39.84], [0.07, 4.17, 36.49], [-1.8, 3.94, 34.83], [0.06, 4.17, 33.16], [-10.45, 7.83, 56.51], [-8.59, 8.07, 54.83], [-10.45, 7.83, 53.15], [-8.57, 8.09, 49.82], [-10.42, 7.84, 48.14], [-8.57, 8.09, 46.45], [-10.42, 7.84, 43.21], [-8.57, 8.09, 41.52], [-10.42, 7.84, 39.84], [-8.53, 8.11, 36.49], [-10.38, 7.88, 34.81], [-8.52, 8.13, 33.12], [-10.09, 1.25, 56.51], [-8.24, 1.49, 54.83], [-10.09, 1.25, 53.15], [-8.21, 1.51, 49.82], [-10.06, 1.27, 48.14], [-8.21, 1.51, 46.45], [-10.06, 1.27, 43.21], [-8.21, 1.51, 41.52], [-10.06, 1.27, 39.84], [-8.16, 1.54, 36.49], [-10.02, 1.3, 34.83], [-8.18, 1.53, 33.15], [-7.41, 3.23, 56.51], [-5.55, 3.47, 54.83], [-7.41, 3.22, 53.15], [-5.53, 3.48, 49.82], [-7.38, 3.24, 48.14], [-5.52, 3.48, 46.45], [-7.38, 3.24, 43.21], [-5.52, 3.48, 41.52], [-7.38, 3.24, 39.84], [-5.49, 3.52, 36.49], [-7.34, 3.27, 34.8], [-5.46, 3.53, 33.16], [-4.72, 5.2, 56.51], [-2.87, 5.44, 54.83], [-4.72, 5.2, 53.15], [-2.84, 5.46, 49.82], [-4.69, 5.21, 48.14], [-2.84, 5.46, 46.45], [-4.7, 5.21, 43.21], [-2.84, 5.46, 41.52], [-4.7, 5.21, 39.84], [-2.8, 5.5, 36.5], [-4.65, 5.26, 34.81], [-2.79, 5.49, 33.13], [-12.95, 2.57, 56.51], [-11.1, 2.81, 54.83], [-12.95, 2.57, 53.15], [-11.07, 2.83, 49.82], [-12.92, 2.58, 48.14], [-11.07, 2.83, 46.45], [-12.93, 2.58, 43.21], [-11.07, 2.83, 41.52], [-12.93, 2.58, 39.84], [-11.03, 2.86, 36.5], [-12.89, 2.6, 34.82], [-11.01, 2.87, 33.18], [-10.27, 4.54, 56.51], [-8.41, 4.78, 54.83], [-10.27, 4.54, 53.15], [-8.39, 4.8, 49.82], [-10.24, 4.56, 48.14], [-8.39, 4.8, 46.45], [-10.24, 4.56, 43.21], [-8.39, 4.8, 41.52], [-10.24, 4.56, 39.84], [-8.34, 4.83, 36.49], [-10.2, 4.6, 34.82], [-8.36, 4.81, 33.13], [0.82, 5.86, 56.51], [-11.28, 6.1, 54.83], [0.82, 5.85, 53.15], [-11.25, 6.11, 49.82], [0.85, 5.87, 48.14], [-11.25, 6.11, 46.45], [0.85, 5.87, 43.21], [-11.25, 6.11, 41.52], [0.85, 5.87, 39.84], [-11.22, 6.15, 36.49], [0.89, 5.92, 34.81], [-11.21, 6.15, 33.13]], "relaxed_positions_A": [[-9.3, 2.03, 7.49], [-6.98, 3.49, 7.85], [-9.3, 5.76, 8.33], [-6.98, 7.97, 8.42], [-6.98, 0.82, 9.29], [-6.98, 3.86, 10.69], [-9.3, 5.33, 11.47], [-6.98, 7.62, 11.73], [-6.98, 1.32, 12.08], [-9.3, 2.77, 12.83], [-9.3, 5.78, 14.26], [-6.98, 7.23, 15.01], [-6.98, 0.95, 15.32], [-9.3, 3.22, 15.63], [-6.98, 4.67, 16.38], [-6.98, 7.68, 17.82], [-6.98, 0.58, 18.56], [-9.3, 2.85, 18.87], [-6.98, 5.12, 19.19], [-9.3, 6.57, 19.93], [-6.98, 1.03, 21.37], [-9.3, 2.48, 22.12], [-6.98, 4.75, 22.43], [-9.3, 7.02, 22.74], [-6.98, 8.47, 23.49], [-9.3, 2.93, 24.92], [-6.98, 4.4, 25.64], [-9.31, 6.64, 26.0], [-9.31, 0.36, 26.27], [-6.98, 1.84, 27.0], [-6.98, 4.91, 28.44], [-9.31, 6.32, 29.32], [-6.99, 8.52, 29.42], [-6.99, 2.24, 29.79], [-9.3, 3.72, 30.33], [-4.65, 2.03, 7.49], [-2.33, 3.49, 7.85], [-4.65, 5.76, 8.33], [-2.33, 7.97, 8.42], [-2.33, 0.82, 9.29], [-2.32, 3.86, 10.69], [-4.65, 5.33, 11.47], [-2.33, 7.62, 11.73], [-2.33, 1.32, 12.08], [-4.65, 2.77, 12.83], [-4.65, 5.78, 14.26], [-2.33, 7.23, 15.01], [-2.33, 0.95, 15.32], [-4.65, 3.22, 15.63], [-2.33, 4.67, 16.38], [-2.33, 7.68, 17.82], [-2.33, 0.58, 18.56], [-4.65, 2.85, 18.87], [-2.33, 5.12, 19.19], [-4.65, 6.57, 19.93], [-2.33, 1.03, 21.37], [-4.65, 2.48, 22.12], [-2.33, 4.75, 22.43], [-4.65, 7.02, 22.74], [-2.33, 8.47, 23.49], [-4.65, 2.93, 24.92], [-2.33, 4.4, 25.64], [-4.65, 6.63, 26.0], [-4.65, 0.36, 26.28], [-2.33, 1.84, 26.99], [-2.33, 4.91, 28.44], [-4.66, 6.3, 29.35], [-2.34, 8.53, 29.45], [-2.33, 2.26, 29.79], [-4.68, 3.7, 30.37], [-0.0, 2.03, 7.49], [-11.63, 3.49, 7.85], [-0.0, 5.76, 8.33], [-11.63, 7.97, 8.42], [-11.63, 0.82, 9.29], [-11.63, 3.86, 10.69], [-0.0, 5.33, 11.47], [-11.63, 7.62, 11.73], [-11.63, 1.32, 12.08], [0.0, 2.77, 12.83], [0.0, 5.78, 14.26], [-11.63, 7.23, 15.01], [-11.63, 0.95, 15.32], [0.0, 3.22, 15.63], [-11.63, 4.67, 16.38], [-11.63, 7.68, 17.82], [-11.63, 0.58, 18.56], [0.0, 2.85, 18.87], [-11.63, 5.12, 19.19], [0.0, 6.57, 19.93], [-11.63, 1.03, 21.37], [0.0, 2.48, 22.12], [-11.63, 4.75, 22.43], [0.0, 7.02, 22.74], [-11.63, 8.47, 23.49], [0.0, 2.93, 24.92], [-11.63, 4.39, 25.64], [-0.0, 6.64, 26.0], [-0.0, 0.36, 26.28], [-11.64, 1.84, 27.0], [-11.64, 4.91, 28.44], [-0.01, 6.32, 29.32], [-11.64, 8.54, 29.43], [-11.64, 2.24, 29.8], [-0.0, 3.73, 30.38], [-2.01, 7.16, 56.51], [-0.15, 7.4, 54.83], [-2.01, 7.16, 53.15], [-0.13, 7.42, 49.82], [-1.98, 7.18, 48.14], [-0.13, 7.42, 46.45], [-1.98, 7.18, 43.21], [-0.13, 7.42, 41.52], [-1.98, 7.18, 39.84], [-0.11, 7.44, 36.56], [-1.96, 7.2, 34.87], [-0.1, 7.46, 33.19], [-1.65, 0.59, 56.51], [0.2, 0.83, 54.83], [-1.65, 0.59, 53.15], [0.23, 0.84, 49.82], [-1.62, 0.6, 48.14], [0.23, 0.84, 46.45], [-1.62, 0.6, 43.21], [0.23, 0.84, 41.52], [-1.62, 0.6, 39.84], [-13.7, 0.86, 36.56], [-1.6, 0.62, 34.89], [0.24, 0.86, 33.18], [-7.56, 6.5, 56.51], [-5.7, 6.74, 54.83], [-7.56, 6.5, 53.15], [-5.67, 6.76, 49.82], [-7.53, 6.52, 48.14], [-5.67, 6.76, 46.45], [-7.53, 6.52, 43.21], [-5.67, 6.76, 41.52], [-7.53, 6.52, 39.84], [-5.66, 6.79, 36.55], [-7.51, 6.54, 34.86], [-5.66, 6.79, 33.18], [-4.87, 8.48, 56.51], [-5.34, 0.17, 54.83], [-4.87, 8.47, 53.15], [-5.32, 0.19, 49.82], [-4.84, 8.49, 48.14], [-5.31, 0.19, 46.45], [-4.84, 8.49, 43.21], [-5.31, 0.19, 41.52], [-4.84, 8.49, 39.84], [-5.3, 0.21, 36.55], [-4.83, 8.51, 34.86], [-5.29, 0.21, 33.18], [-4.51, 1.9, 56.51], [-2.66, 2.14, 54.83], [-4.51, 1.9, 53.15], [-2.63, 2.16, 49.82], [-4.48, 1.92, 48.14], [-2.63, 2.16, 46.45], [-4.49, 1.92, 43.21], [-2.63, 2.16, 41.52], [-4.49, 1.92, 39.84], [-2.62, 2.18, 36.57], [-4.46, 1.94, 34.88], [-2.61, 2.17, 33.23], [-1.83, 3.87, 56.51], [0.03, 4.11, 54.83], [-1.83, 3.87, 53.15], [0.05, 4.13, 49.82], [-1.8, 3.89, 48.14], [0.05, 4.13, 46.45], [-1.8, 3.89, 43.21], [0.05, 4.13, 41.52], [-1.8, 3.89, 39.84], [0.07, 4.16, 36.54], [-1.79, 3.91, 34.88], [0.07, 4.15, 33.2], [-10.42, 7.82, 56.51], [-8.56, 8.06, 54.83], [-10.42, 7.82, 53.15], [-8.54, 8.08, 49.82], [-10.39, 7.83, 48.14], [-8.53, 8.08, 46.45], [-10.39, 7.83, 43.21], [-8.54, 8.08, 41.52], [-10.39, 7.83, 39.84], [-8.52, 8.09, 36.55], [-10.37, 7.85, 34.86], [-8.51, 8.11, 33.18], [-10.06, 1.25, 56.51], [-8.2, 1.48, 54.83], [-10.06, 1.24, 53.15], [-8.18, 1.5, 49.82], [-10.03, 1.26, 48.14], [-8.18, 1.5, 46.45], [-10.03, 1.26, 43.21], [-8.18, 1.5, 41.52], [-10.03, 1.26, 39.84], [-8.15, 1.53, 36.56], [-10.01, 1.28, 34.89], [-8.18, 1.51, 33.19], [-7.38, 3.22, 56.51], [-5.52, 3.46, 54.83], [-7.38, 3.22, 53.15], [-5.49, 3.47, 49.82], [-7.35, 3.23, 48.14], [-5.49, 3.47, 46.45], [-7.35, 3.23, 43.21], [-5.49, 3.47, 41.52], [-7.35, 3.23, 39.84], [-5.48, 3.51, 36.54], [-7.33, 3.25, 34.86], [-5.46, 3.51, 33.19], [-4.69, 5.19, 56.51], [-2.84, 5.43, 54.83], [-4.69, 5.19, 53.15], [-2.81, 5.45, 49.82], [-4.66, 5.2, 48.14], [-2.81, 5.45, 46.45], [-4.66, 5.2, 43.21], [-2.81, 5.45, 41.52], [-4.66, 5.2, 39.84], [-2.79, 5.48, 36.55], [-4.64, 5.25, 34.86], [-2.78, 5.47, 33.18], [-12.92, 2.56, 56.51], [-11.07, 2.8, 54.83], [-12.92, 2.56, 53.15], [-11.04, 2.82, 49.82], [-12.89, 2.58, 48.14], [-11.04, 2.82, 46.45], [-12.89, 2.57, 43.21], [-11.04, 2.82, 41.52], [-12.89, 2.57, 39.84], [-11.02, 2.85, 36.57], [-12.87, 2.59, 34.87], [-11.01, 2.84, 33.22], [-10.24, 4.53, 56.51], [-8.38, 4.77, 54.83], [-10.24, 4.53, 53.15], [-8.36, 4.79, 49.82], [-10.21, 4.55, 48.14], [-8.36, 4.79, 46.45], [-10.21, 4.55, 43.21], [-8.36, 4.79, 41.52], [-10.21, 4.55, 39.84], [-8.33, 4.81, 36.54], [-10.19, 4.58, 34.88], [-8.35, 4.8, 33.17], [0.85, 5.85, 56.51], [-11.25, 6.09, 54.83], [0.85, 5.84, 53.15], [-11.22, 6.1, 49.82], [0.88, 5.86, 48.14], [-11.22, 6.1, 46.45], [0.88, 5.86, 43.21], [-11.22, 6.1, 41.52], [0.88, 5.86, 39.84], [-11.2, 6.13, 36.55], [0.91, 5.9, 34.87], [-11.2, 6.13, 33.18]], "largest_force_eV_per_A": 0.023}, "run_times": ["structure search with the learned potential PET-MAD and D3 (261 atoms): 148 s on 16 vCPUs (AMD EPYC).", "r²SCAN+rVV10 potentials and edges of a bulk crystal in our DFT code, 2 runs (5 to 6 atoms): 6 s each on 16 vCPUs (AMD EPYC, Intel Xeon).", "HSE06 band edges of a bulk crystal in our DFT code, 2 runs (5 to 6 atoms): 7 to 15 s each on 16 vCPUs (AMD EPYC).", "r²SCAN+rVV10 relaxation of a slab in our DFT code, 3 runs (105 to 261 atoms): 154 to 1,580 s each on 16 vCPUs (Intel Xeon).", "r²SCAN+rVV10 single point of a slab in our DFT code (261 atoms): 452 s on 60 vCPUs (Intel Xeon).", "r²SCAN+rVV10 single point of a slab in our DFT code, 2 runs (105 to 156 atoms): 101 to 441 s each on 16 vCPUs (AMD EPYC, Intel Xeon)."]}